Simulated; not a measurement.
{"title": "Diffusion of V through NbC, as an interstitial", "series": ["Guests in NbC, between the sites", "V in conducting carbides, between the sites"], "method": "Plane-wave PAW DFT in our DFT code, in a neutral periodic cell of the ideal crystal, of fixed size, at 0 K, with no zero-point energy or spin–orbit coupling. The learned potential PET-OMat-S 1.0 proposed starting structures, and gives none of the values. r²SCAN relaxed them with quicker settings: a 2×2×2 k-mesh, a smearing of 0.2 eV, coarser grids, larger cores for a host's late metals, and plane waves that fade out around 390 eV. r²SCAN's energies are single points at those structures, on a 5×5×5 mesh (interpolated from a coarser one) with that cutoff at 390 eV and a search for lower electronic and magnetic states, and are extrapolated from a smearing of 0.1 eV to none. PBEsol, RPBE and optB86b-vdW gave single points on the coarse mesh, with spin only where r²SCAN has moments and with those structures stretched to each one's own lattice, and take r²SCAN's correction for the mesh.", "search": "The potential found 7 forms and tried 32 paths between them. r²SCAN then made 10 relaxations, screened the saddles that could matter by single points, and made 1 climbing-image elastic band, from bent starts. No saddle's vibrations were calculated. The search lets the guest push out a host atom that stays near, but adds no other defect to the ideal crystal. This is diffusion through the perfect lattice, while in a real film grain boundaries are often much faster.", "definitions": "The migration barrier is the highest saddle of the lowest path found on which the guest can travel without end, over the defect's lowest form. The highest saddle over the guest's own element is the solution energy plus the barrier. The guest comes from body-centred cubic V. The host's formation energy takes its carbon from diamond. A relaxation volume is by how much the defect would swell a free crystal, and directions are on the conventional cell's three axes.", "known_errors": "Interstitials' barriers in compounds haven't been checked against measurements. In tests, a final mesh 1.6 times as dense moved 9 barriers by 0.01 eV on average (0.4% of their size, and 0.03 eV at most), and 21 vacancies' formation energies by 0.03 eV on average (1.4% of their size, and 0.13 eV at most). Cells of twice the size moved 14 barriers by 0.09 eV on average (3.0% of their size, and 0.39 eV at most), and 12 vacancies' formation energies by 0.07 eV on average (2.3% of their size, and 0.29 eV at most). VASP in our DFT code's place moved 7 barriers by 0.01 eV on average (0.3% of their size, and 0.02 eV at most), and 4 vacancies' formation energies by 0.01 eV on average (0.3% of their size, and 0.02 eV at most). The search can miss a lower path or form. Of 53 routes that a test searched again, twice as hard and with other potentials, 4 ended with a saddle or a resting form over 0.1 eV lower, and 2 with one that much higher, by up to 23% of the barrier. ", "host": {"name": "NbC", "structure": "rock salt", "space_group": "Fm-3m (225)", "r²SCAN lattice constants, Å": [4.482, 4.482, 4.482], "r²SCAN bulk modulus, GPa": 311, "supercell": "128 sites, at least 12.68 Å from their images", "formation energy, eV per atom": {"r²SCAN": -0.69, "PBEsol": -0.63, "RPBE": -0.61, "optB86b-vdW": -0.65}, "r²SCAN mean Bader charges, e": {"Nb": 1.85, "C": -1.85}, "r²SCAN chemical potentials, in eV from the pure elements'": {"Nb-rich (where C vacancies cost nothing)": {"Nb": -1.32, "C": -0.06}, "C-rich": {"Nb": -1.38, "C": 0.0}}}, "values": {"migration barrier, eV": {"r²SCAN": 1.11, "PBEsol": 0.94, "RPBE": 1.01, "optB86b-vdW": 0.98}, "solution energy, eV": {"r²SCAN": 6.16, "PBEsol": 6.49, "RPBE": 6.19, "optB86b-vdW": 6.32}, "highest saddle over the guest's own element, eV": {"r²SCAN": 7.27, "PBEsol": 7.42, "RPBE": 7.19, "optB86b-vdW": 7.3}, "directions": "That barrier is for travel in all three dimensions.", "agreement": "r²SCAN, PBEsol, RPBE and optB86b-vdW put the migration barrier from 0.94 to 1.11 eV, a spread of 15% of r²SCAN's value."}, "rates": {"about": "Each is log₁₀ of a rate in s⁻¹, as ν exp(−E/kT) with that functional's energy. ν is 4.4 THz, the frequency in a sine-shaped well of the limiting hop's r²SCAN height, length and mass. That leaves out the entropy and the number of equivalent hops, which can add two or more decades, and an error of 0.1 eV is 0.75 decades at 400 °C.", "one interstitial's passages over the highest saddle": {"100 °C": {"r²SCAN": -2.4, "PBEsol": -0.0, "RPBE": -0.9, "optB86b-vdW": -0.6}, "400 °C": {"r²SCAN": 4.3, "PBEsol": 5.6, "RPBE": 5.1, "optB86b-vdW": 5.3}, "800 °C": {"r²SCAN": 7.4, "PBEsol": 8.2, "RPBE": 7.9, "optB86b-vdW": 8.0}}}, "the lowest form, in r²SCAN": {"form": "The guest lies off the sites, 1.92 Å from the nearest.", "guest's nearest atoms' distances, Å": {"C": [1.93, 1.93, 1.93, 1.93], "Nb": [2.36, 2.36, 2.36, 2.37]}, "guest's Bader charge, e": 1.1, "guest's Bader volume, Å³": 7.2, "guest's moment, μB": 0.0, "relaxation volume, Å³": 19.8, "atoms around the guest (x y z from it, Å)": "C -1.12 -1.12 -1.12; C -1.10 1.12 1.12; C 1.12 1.12 -1.10; C 1.12 -1.10 1.12; Nb -1.35 1.39 -1.35; Nb -1.35 -1.35 1.39; Nb 1.39 -1.35 -1.35; Nb 1.37 1.37 1.37"}, "the highest saddle, in r²SCAN": {"on a hop in which": "the guest moves 2.22 Å", "guest's nearest atoms' distances, Å": {"C": [1.88, 1.88, 2.14], "Nb": [2.05, 2.39]}, "guest's Bader charge, e": 1.0, "guest's Bader volume, Å³": 8.1, "guest's moment, μB": 0.0, "relaxation volume, Å³": 19.2, "atoms around the guest (x y z from it, Å)": "C -0.18 1.70 0.79; C -0.19 -0.79 -1.70; Nb -0.26 -1.44 1.44; C 1.84 -0.77 0.77; Nb -0.24 1.68 -1.68; C -2.27 -0.80 0.80; Nb 2.08 1.55 0.82; Nb 2.09 -0.82 -1.54; C 2.03 1.47 -1.48; Nb -2.41 1.48 0.79; Nb -2.40 -0.79 -1.49; C -2.44 1.49 -1.49; C -0.19 -0.75 3.30; C -0.20 -3.31 0.75; Nb -0.19 1.47 3.06; Nb -0.18 -3.07 -1.48"}, "path": {"about": "Energies here are r²SCAN's with the quicker settings, over form A, which is the lowest with the final ones. These hops can be repeated without end, and each round advances the guest by 2.24 Å along [0 1 0] on average.", "forms": {"A": {"energy, eV": 0.0, "form": "The guest lies off the sites, 1.92 Å from the nearest."}}, "hops": [{"from": "A", "to": "A", "in which": "the guest moves 2.22 Å", "top, eV": 1.02}]}, "notes_on_the_results": {"doubts": ["In PBEsol and RPBE, unlike r²SCAN, this ideal crystal would gain by forming vacancies or its elements at any chemical potentials, so they have no values at the limits. In PBEsol that may come only from a slight distortion of the perfect supercell."]}, "run_times": ["r²SCAN relaxation of the perfect supercell, in our DFT code (128 atoms): 99 s on 16 vCPUs (AMD EPYC).", "r²SCAN single points at the full cutoff, on the fine mesh with a search for lower electronic states, and on the coarse mesh, in our DFT code (128 atoms): 658 s on 16 vCPUs (AMD EPYC).", "single points in PBEsol, RPBE, optB86b-vdW, in our DFT code (128 atoms): 96 s on 8 vCPUs (AMD EPYC).", "relaxations of a reference crystal or molecule in each functional, in our DFT code, 8 runs (1 to 8 atoms): 4 to 14 s each on 8 vCPUs (AMD EPYC).", "a search for forms and paths with the learned potential PET-OMat-S 1.0, which only proposes structures (129 atoms): 807 s on 8 vCPUs (AMD EPYC).", "a stretch of the search for the lowest path, which is many r²SCAN relaxations and elastic bands, in our DFT code (129 atoms): 76 s on one H100.", "r²SCAN single points at the full cutoff, on the fine mesh with a search for lower electronic states, and on the coarse mesh, in our DFT code, 2 runs (129 atoms): 28 to 34 s each on one H100.", "single points in PBEsol, RPBE, optB86b-vdW, in our DFT code (129 atoms): 15 s on one H100."]}